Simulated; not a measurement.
{"formula": "Rb2PoTe3O12", "space_group": "R-3m", "property": "band gap", "method": {"name": "HSE06, without phonons or spin–orbit coupling, but for the values that name the coupling", "program": "dft", "known_error": "In our tests on 150 semiconductors to which it gave 1 to 4 eV, HSE06 missed the measured gap by 0.3 eV on average, and was up to about 1 eV too narrow in ionic ones."}, "notes": ["The change that spin–orbit coupling makes to the gap is from HSE06 made self-consistent with it.", "In our tests on 16 gaps under 4 eV, HSE06 with the coupling was 0.2 eV narrower than measured on average, and it can be 1 eV narrower in an ionic crystal.", "Coordinates of k are in the reciprocal axes of the conventional cell.", "The remaining notes are on the crystal's structure and ground state.", "Nearly all the compounds of Po from which the hull is built are copies of like elements' compounds, so a missing competing phase is likelier than usual."], "values": {"band_gap_eV": 3.11, "gap_type": "indirect", "valence_top_at": "zone-boundary point k = (0.5, 0, 0.5)", "conduction_bottom_at": "zone-boundary point k = (0, 0, 1.5)", "least_direct_gap_eV": 3.23, "least_direct_gap_at": "zone-boundary point k = (0, 0, 1.5)", "band_gap_with_spin_orbit_eV": 3.02, "least_direct_gap_with_spin_orbit_eV": 3.13}, "structure": {"cell": {"a": 7.301, "c": 18.461}, "sites": [["Rb", "6c", 0, 0, 0.3816], ["Po", "3a", 0, 0, 0], ["Te", "9d", 0.5, 0, 0.5], ["O", "18h", 0.1315, 0.8685, 0.1803], ["O", "18h", 0.1461, 0.8539, 0.9345]], "relaxed_in": "r²SCAN", "starting_structure": "a guess, made by putting other elements into another crystal's structure, with its cell estimated from like compounds, by learned potentials and a fit to DFT's volumes"}, "ground_state": {"method": "r²SCAN", "program": "dft", "energy_above_hull_meV_per_atom": 0, "band_gap_eV": 2.31, "band_gap_with_spin_orbit_eV": 2.25, "magnetic_order": "none"}, "run_times": {"this_property": ["HSE06 single point with band energies, 2 runs (18 atoms, bands at 2 k-points): 24 s (16 k-points) and 66 s (50 k-points) on 16 vCPUs (Intel Xeon).", "HSE06+SOC single point with band energies (18 atoms, 16 k-points, bands at 2 k-points): 1.8 min on 32 vCPUs (Intel Xeon).", "Together these used 80 vCPU-minutes."]}}